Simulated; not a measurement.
{"formula": "MgV6Ge6", "space_group": "P6/mmm", "property": "Bader charges", "method": {"name": "r²SCAN, with Bader's analysis of the density", "program": "our DFT code", "known_error": "In our tests on over 100 crystals, our DFT code's and VASP's mean charges of an element differed by 0.01 e in the median, and by about 0.3 e at most, in perchlorates, where our DFT code's match a calculation with all the electrons."}, "notes": ["Sites are numbered by element in the order of the structure's list, and are given only where an element's atoms differ by 0.05 e or more.", "A Bader charge is not an oxidation state: in a salt it's usually smaller, and in an alloy it also counts how the atoms share the space.", "Our own script averages the atoms' charges, and gives any maximum of the density on a bond between two like atoms of a non-metal or metalloid to those atoms.", "Electrons between the atoms, as in an electride, count as an atom's unless the density has a maximum there."], "structure": {"cell": {"a": 5.171, "c": 8.532}, "sites": [["Mg", "1a", 0, 0, 0], ["V", "6i", 0.5, 0, 0.2505], ["Ge", "2c", "1/3", "2/3", 0], ["Ge", "2d", "1/3", "2/3", 0.5], ["Ge", "2e", 0, 0, 0.3019]], "relaxed_in": "r²SCAN", "starting_structure": "a guess, made by putting other elements into another crystal's structure, and relaxing or resizing it with learned potentials"}, "values": {"mean_charges_e": {"Mg": 1.65, "V": 0.71, "Ge": -0.98}, "charges_of_unlike_sites_e": {"Ge1": -1.17, "Ge2": -0.67, "Ge3": -1.1}, "mean_basin_volumes_Å3": {"Mg": 5.7, "V": 11.1, "Ge": 20.8}}, "ground_state": {"method": "r²SCAN", "program": "our DFT code", "energy_above_hull_meV_per_atom": 72, "magnetic_order": "none"}, "run_times": {"this_property": ["Our DFT code, r²SCAN single point with Bader charges (13 atoms, 600 k-points): 25 s on 4 vCPUs (AMD EPYC)."]}}